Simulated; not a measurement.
{"material": "P4/nmm Bi₂OS₂(001) on P4₂/nmc ZrO₂(001)", "family": "junctions of semiconductors and insulators", "design": {"substrate": "ZrO2 P4_2/nmc", "film": "Bi2OS2", "fit": 1}, "method": "One abrupt interface between two stoichiometric slabs in vacuum, at 0 K, with the film strained to the substrate. Indices are on the axes of each space group's standard setting. Each crystal was relaxed beforehand in r²SCAN+rVV10 in VASP. The learned potential PET-MAD ranked its faces and endings, and with D3 chose the arrangement, and but for magnetic metals and some other magnets set the film's thinning and inner displacements and each slab's far face, which DFT holds as they are. r²SCAN+rVV10 in our DFT code (PAW, 480 eV, dipole correction) relaxed up to 6 Å on each side of the interface, and the same atoms of each slab alone, for up to three pairs of endings. The values are those of the pair with the highest work of separation less the cost of its two cuts, which is the potential's less what the bare slabs gain in DFT. Band edges are those of the unstrained bulk crystals in HSE06, plus any spin–orbit shift, lined up by the atoms' potentials in each slab's middle, and followed to the interface along any field there. The spin–orbit shifts of Bi₂OS₂ are HSE06's own, on that build. They're how far the whole zone's edges move, against the mean potential, when the coupling is turned on. The spin–orbit shifts of ZrO₂ are from r²SCAN in VASP.", "check_against_measurements": {"summary": "The valence offsets were compared with published measurements on 103 pairs, whatever face was measured, and the conduction offsets on 40, many of them derived from measured gaps. They were 0.91 and 0.93 eV off (root mean square). Half of the valence offsets were within 0.38 eV, but 19 missed by over 1 eV, and the worst by 3.9 eV. Sorted afterwards, those with a face that is said to be made neutral by a partly filled plane, or with a warning of a field, did no better than predicting no change, and those with a gap of over 6 eV were about 1.2 eV off. The work and the dipole are unchecked. About a fifth of the library was added after this comparison: most of its magnets, ordered alloys and semimetals, every crystal of over 24 atoms, and those with Pr, Nd or a noble gas.", "properties": {"valence offset": {"bar": "missed, with a mean error in a change of 0.92 eV, against a bar of 0.35 and 1.76 for predicting no change", "least_change_taken_as_resolved": "0.95 eV"}, "conduction offset": {"bar": "missed, with a mean error in a change of 0.70 eV, against a bar of 0.35 and 1.42 for predicting no change", "least_change_taken_as_resolved": "0.95 eV"}}}, "warnings": ["Nothing tests how far the two crystals would react in time, or whether this interface could be grown. Other faces, endings or oxygen contents can give very different values."], "caution": "Some of these results are doubtful; see the notes after them.", "substrate": {"formula": "ZrO2", "space_group": "P4_2/nmc", "lattice_lengths_A": [3.596, 3.596, 5.201], "face": "(001)", "cells_in_the_ending": 1, "outer_planes_before_relaxing": "O, Zr at 1.0 Å, O at 2.1 Å, O at 2.6 Å", "on_the_relaxed_bare_face": "each element's outermost atom lies at a depth of 0.0 Å for O and 0.9 Å for Zr", "hse06_gap_eV": 5.69, "r2scan_rvv10_gap_without_spin_orbit_coupling_eV": 4.58, "spin_orbit_coupling_included": true, "bare_ionisation_energy_eV": 8.9, "bare_electron_affinity_eV": 3.21}, "film": {"formula": "Bi2OS2", "space_group": "P4/nmm", "lattice_lengths_A": [3.951, 3.951, 13.92], "face": "(001)", "cells_in_the_ending": 1, "outer_planes_before_relaxing": "S, Bi at 0.4 Å, S at 2.9 Å", "on_the_relaxed_bare_face": "each element's outermost atom lies at a depth of 0.0 Å for S, 0.3 Å for Bi and 5.3 Å for O", "note": "The lattice lengths are the unstrained crystal's, and the bare levels the strained film's.", "hse06_gap_eV": 0.66, "r2scan_rvv10_gap_without_spin_orbit_coupling_eV": 1.16, "spin_orbit_coupling_included": true, "bare_ionisation_energy_eV": 5.41, "bare_electron_affinity_eV": 4.75}, "fit": "4 cells of Bi₂OS₂(001) on 5 of ZrO₂(001), with [010] along [120], in 64.7 Å² and 185 atoms; the film is strained by +1.8% and +1.8% in the plane and −1.2% along its normal", "values": {"valence_offset_eV": 3.23, "conduction_offset_eV": -1.8, "work_of_separation_J_per_m2": 0.39, "shortest_distance_across_A": 2.75, "interface_dipole_eV": -0.26, "alignment": "straddling (type I), with the lower conduction edge in Bi₂OS₂ and the higher valence edge in Bi₂OS₂"}, "standard_errors": {}, "definitions": {"valence_offset_eV": "The film's valence edge less the substrate's.", "conduction_offset_eV": "The film's conduction edge less the substrate's.", "work_of_separation_J_per_m2": "The energy to part the interface into two relaxed slabs, with the film still strained.", "shortest_distance_across_A": "The shortest distance between an atom of the substrate and one of the film.", "interface_dipole_eV": "How far joining raises the film's levels against the substrate's, from where a common vacuum level puts them."}, "search": ["the learned potential PET-MAD, with D3's dispersion, relaxed 32 placings, and has a work of separation of 0.44 J/m² for this one", "ZrO₂ ends, before relaxing and in one cell of its face, in O, Zr at 1.0 Å, O at 2.1 Å, O at 2.6 Å", "Bi₂OS₂ ends, before relaxing and in one cell of its face, in S, Bi at 0.4 Å, S at 2.9 Å"], "other_endings": [], "bonding": "shortest distance across 2.75 Å (Bi–O, the film's atom first); contacts within 1.17 times their covalent radii and 0.7 Å of both atoms' shortest: S–Zr 3.1 per nm² at 3.04–3.06 Å", "structure": {"cell_A": [[3.596, 7.192, 0.0], [-7.192, 3.596, 0.0], [0.0, 0.0, 57.6]], "symbols": "O Zr O O Zr O O Zr O O Zr O O Zr O O Zr O O Zr O O Zr O O Zr O O Zr O O Zr O O Zr O O Zr O O Zr O O Zr O O Zr O O Zr O O Zr O O Zr O O Zr O O Zr O O Zr O O Zr O O Zr O O Zr O O Zr O O Zr O O Zr O O Zr O O Zr O O Zr O O Zr O O Zr O O Zr O O Zr O S Bi S Bi O O Bi S Bi S S Bi S Bi O O Bi S Bi S S Bi S Bi O O Bi S Bi S S Bi S Bi O O Bi S Bi S S Bi S Bi O O Bi S Bi S S Bi S Bi O O Bi S Bi S S Bi S Bi O O Bi S Bi S S Bi S Bi O O Bi S Bi S", "substrate_atoms": 105, "positions_from_the_learned_potential_A": [[-1.82, 3.6, 6.6], [-1.81, 5.4, 7.55], [-3.61, 5.4, 8.49], [-1.81, 3.6, 9.22], [-3.61, 3.6, 10.19], [-3.6, 5.4, 11.19], [-1.8, 3.6, 11.8], [-1.8, 5.39, 12.81], [-3.6, 5.39, 13.85], [-1.8, 3.6, 14.37], [-3.6, 3.6, 15.41], [-3.6, 5.39, 16.45], [-1.8, 3.6, 16.97], [-1.8, 5.39, 18.01], [-3.59, 5.41, 19.03], [-1.8, 3.6, 19.64], [-3.59, 3.57, 20.61], [-3.68, 5.39, 21.61], [-1.9, 3.53, 22.36], [-1.85, 5.39, 23.19], [-3.6, 5.34, 24.23], [-1.82, 7.2, 6.6], [-1.81, 9.0, 7.55], [-3.61, 9.0, 8.49], [-1.81, 7.2, 9.22], [-3.61, 7.19, 10.19], [-3.6, 8.99, 11.19], [-1.8, 7.19, 11.8], [-1.8, 8.99, 12.81], [-3.6, 8.99, 13.85], [-1.8, 7.19, 14.37], [-3.6, 7.19, 15.41], [-3.6, 8.99, 16.45], [-1.8, 7.19, 16.97], [-1.8, 8.99, 18.01], [-3.59, 9.01, 19.04], [-1.81, 7.21, 19.64], [-3.61, 7.23, 20.63], [-3.8, 9.03, 21.59], [-1.98, 7.24, 22.4], [-1.8, 9.02, 23.37], [-3.79, 8.89, 24.21], [-5.41, 3.6, 6.6], [-5.41, 5.4, 7.55], [-0.02, 1.81, 8.49], [-5.41, 3.6, 9.22], [3.58, 7.19, 10.19], [-0.01, 1.8, 11.19], [-5.4, 3.6, 11.8], [-5.39, 5.39, 12.81], [0.0, 1.8, 13.85], [-5.39, 3.6, 14.37], [0.0, 0.0, 15.41], [0.0, 1.8, 16.45], [-5.39, 3.6, 16.97], [-5.39, 5.39, 18.01], [-0.0, 1.83, 19.05], [-5.4, 3.62, 19.64], [-0.01, 0.01, 20.62], [-0.1, 1.8, 21.64], [-5.55, 3.58, 22.4], [-5.33, 5.42, 23.2], [0.15, 1.98, 24.27], [1.78, 3.6, 6.6], [1.78, 5.4, 7.55], [-0.02, 5.4, 8.49], [1.78, 3.6, 9.22], [-0.02, 3.6, 10.19], [-0.01, 5.4, 11.19], [1.8, 3.6, 11.8], [1.8, 5.39, 12.81], [0.0, 5.39, 13.85], [-5.39, 7.19, 14.37], [0.0, 3.6, 15.41], [0.0, 5.39, 16.45], [-5.39, 7.19, 16.97], [1.8, 5.39, 18.01], [0.0, 5.41, 19.04], [1.79, 3.61, 19.61], [0.01, 3.59, 20.61], [-0.14, 5.41, 21.6], [1.69, 3.61, 22.27], [1.69, 5.41, 23.2], [-0.12, 5.47, 24.22], [1.78, 7.2, 6.6], [-1.81, 1.8, 7.55], [-3.61, 1.81, 8.49], [1.78, 7.2, 9.22], [-0.02, 7.19, 10.19], [-0.01, 8.99, 11.19], [1.8, 7.19, 11.8], [-1.8, 1.8, 12.81], [-3.6, 1.8, 13.85], [1.8, 7.19, 14.37], [0.0, 7.19, 15.41], [-3.6, 1.8, 16.45], [1.8, 7.19, 16.97], [-1.8, 1.8, 18.01], [-3.59, 1.82, 19.04], [1.79, 7.23, 19.63], [-0.01, 7.23, 20.62], [-0.26, 9.0, 21.59], [1.67, 7.26, 22.35], [-1.68, 1.78, 23.37], [-3.55, 1.81, 24.17], [-0.75, 7.1, 51.0], [0.15, 4.4, 50.72], [0.16, 4.4, 48.24], [-0.74, 7.1, 46.94], [-1.64, 5.3, 45.71], [1.05, 6.2, 45.71], [0.15, 4.4, 44.48], [-0.74, 7.09, 43.15], [-0.74, 7.09, 40.65], [0.15, 4.39, 40.34], [-0.75, 7.09, 37.33], [0.16, 4.4, 37.01], [0.16, 4.4, 34.51], [-0.74, 7.1, 33.18], [-1.64, 5.3, 31.95], [1.05, 6.2, 31.95], [0.15, 4.4, 30.72], [-0.67, 7.21, 29.37], [-0.55, 7.03, 26.87], [0.07, 4.44, 27.29], [-2.55, 3.51, 51.0], [1.95, 7.99, 50.72], [1.96, 8.0, 48.24], [-2.54, 3.5, 46.94], [0.16, 8.89, 45.71], [-0.74, 2.6, 45.71], [1.95, 8.0, 44.48], [-2.54, 3.5, 43.15], [-2.54, 3.5, 40.65], [1.95, 7.99, 40.34], [-2.55, 3.5, 37.33], [1.96, 7.99, 37.01], [1.96, 7.99, 34.51], [-2.54, 3.5, 33.18], [0.16, 8.89, 31.95], [-0.74, 2.6, 31.95], [1.95, 8.0, 30.72], [-2.58, 3.4, 29.43], [-2.5, 3.68, 26.97], [1.94, 7.83, 26.36], [-4.35, 8.9, 51.0], [-3.44, 6.19, 50.72], [-3.44, 6.2, 48.24], [-4.34, 8.9, 46.94], [-5.24, 7.09, 45.71], [-2.54, 8.0, 45.71], [-3.44, 6.2, 44.48], [-4.34, 8.89, 43.15], [-4.33, 8.89, 40.65], [-3.45, 6.19, 40.34], [-4.34, 8.89, 37.33], [-3.43, 6.19, 37.01], [-3.44, 6.2, 34.51], [-4.34, 8.9, 33.18], [-5.24, 7.09, 31.95], [-2.54, 8.0, 31.95], [-3.44, 6.2, 30.72], [-4.28, 8.99, 29.42], [-4.19, 8.95, 26.88], [-3.46, 6.13, 27.33], [-6.15, 5.3, 51.0], [-1.65, 9.79, 50.72], [-1.64, 9.8, 48.24], [-6.14, 5.3, 46.94], [-3.44, 10.69, 45.71], [-4.34, 4.4, 45.71], [-1.65, 9.8, 44.48], [-6.13, 5.3, 43.15], [-6.13, 5.3, 40.65], [-1.65, 9.79, 40.34], [-6.14, 5.3, 37.33], [-1.64, 9.79, 37.01], [-1.64, 9.79, 34.51], [-6.14, 5.3, 33.18], [-3.44, 10.69, 31.95], [-4.34, 4.4, 31.95], [-1.65, 9.8, 30.72], [-6.19, 5.23, 29.46], [-6.04, 5.36, 26.98], [-5.35, 2.7, 26.39]], "relaxed_positions_A": [[-1.82, 3.6, 6.6], [-1.81, 5.4, 7.55], [-3.61, 5.4, 8.49], [-1.81, 3.6, 9.22], [-3.61, 3.6, 10.19], [-3.6, 5.4, 11.19], [-1.8, 3.6, 11.8], [-1.8, 5.39, 12.81], [-3.6, 5.39, 13.85], [-1.8, 3.6, 14.37], [-3.6, 3.6, 15.41], [-3.6, 5.39, 16.45], [-1.8, 3.6, 16.97], [-1.8, 5.39, 18.01], [-3.6, 5.39, 19.02], [-1.8, 3.58, 19.63], [-3.59, 3.56, 20.62], [-3.61, 5.38, 21.59], [-1.82, 3.52, 22.36], [-1.81, 5.38, 23.19], [-3.55, 5.33, 24.21], [-1.82, 7.2, 6.6], [-1.81, 9.0, 7.55], [-3.61, 9.0, 8.49], [-1.81, 7.2, 9.22], [-3.61, 7.19, 10.19], [-3.6, 8.99, 11.19], [-1.8, 7.19, 11.8], [-1.8, 8.99, 12.81], [-3.6, 8.99, 13.85], [-1.8, 7.19, 14.37], [-3.6, 7.19, 15.41], [-3.6, 8.99, 16.45], [-1.8, 7.19, 16.97], [-1.8, 8.99, 18.01], [-3.6, 8.99, 19.03], [-1.81, 7.19, 19.62], [-3.61, 7.23, 20.63], [-3.7, 9.02, 21.59], [-1.9, 7.24, 22.38], [-1.79, 9.02, 23.38], [-3.76, 8.84, 24.18], [-5.41, 3.6, 6.6], [-5.41, 5.4, 7.55], [-0.02, 1.81, 8.49], [-5.41, 3.6, 9.22], [3.58, 7.19, 10.19], [-0.01, 1.8, 11.19], [-5.4, 3.6, 11.8], [-5.39, 5.39, 12.81], [0.0, 1.8, 13.85], [-5.39, 3.6, 14.37], [0.0, 0.0, 15.41], [0.0, 1.8, 16.45], [-5.39, 3.6, 16.97], [-5.39, 5.39, 18.01], [-0.0, 1.81, 19.04], [-5.4, 3.6, 19.63], [-0.01, 0.01, 20.63], [-0.01, 1.79, 21.63], [-5.47, 3.58, 22.39], [-5.29, 5.41, 23.21], [0.21, 2.01, 24.24], [1.78, 3.6, 6.6], [1.78, 5.4, 7.55], [-0.02, 5.4, 8.49], [1.78, 3.6, 9.22], [-0.02, 3.6, 10.19], [-0.01, 5.4, 11.19], [1.8, 3.6, 11.8], [1.8, 5.39, 12.81], [0.0, 5.39, 13.85], [-5.39, 7.19, 14.37], [0.0, 3.6, 15.41], [0.0, 5.39, 16.45], [-5.39, 7.19, 16.97], [1.8, 5.39, 18.01], [-0.0, 5.39, 19.02], [1.8, 3.59, 19.6], [0.01, 3.57, 20.62], [-0.07, 5.41, 21.59], [1.77, 3.61, 22.24], [1.71, 5.41, 23.2], [-0.08, 5.46, 24.2], [1.78, 7.2, 6.6], [-1.81, 1.8, 7.55], [-3.61, 1.81, 8.49], [1.78, 7.2, 9.22], [-0.02, 7.19, 10.19], [-0.01, 8.99, 11.19], [1.8, 7.19, 11.8], [-1.8, 1.8, 12.81], [-3.6, 1.8, 13.85], [1.8, 7.19, 14.37], [0.0, 7.19, 15.41], [-3.6, 1.8, 16.45], [1.8, 7.19, 16.97], [-1.8, 1.8, 18.01], [-3.6, 1.8, 19.02], [1.79, 7.21, 19.62], [-0.02, 7.23, 20.62], [-0.18, 8.99, 21.57], [1.75, 7.25, 22.35], [-1.66, 1.77, 23.41], [-3.53, 1.79, 24.14], [-0.77, 7.12, 51.0], [0.13, 4.41, 50.72], [0.14, 4.42, 48.25], [-0.76, 7.12, 46.95], [-1.66, 5.32, 45.72], [1.03, 6.22, 45.72], [0.13, 4.42, 44.49], [-0.76, 7.11, 43.16], [-0.76, 7.11, 40.66], [0.13, 4.41, 40.34], [-0.77, 7.11, 37.33], [0.14, 4.41, 37.02], [0.14, 4.42, 34.52], [-0.76, 7.12, 33.19], [-1.66, 5.32, 31.96], [1.03, 6.22, 31.96], [0.13, 4.42, 30.73], [-0.68, 7.22, 29.32], [-0.59, 7.05, 26.84], [0.07, 4.43, 27.26], [-2.57, 3.52, 51.0], [1.93, 8.01, 50.72], [1.94, 8.02, 48.25], [-2.56, 3.52, 46.95], [0.14, 8.91, 45.72], [-0.76, 2.62, 45.72], [1.93, 8.02, 44.49], [-2.56, 3.52, 43.16], [-2.56, 3.52, 40.66], [1.93, 8.01, 40.34], [-2.57, 3.52, 37.33], [1.94, 8.01, 37.02], [1.94, 8.01, 34.52], [-2.56, 3.52, 33.19], [0.14, 8.91, 31.96], [-0.76, 2.62, 31.96], [1.93, 8.02, 30.73], [-2.61, 3.42, 29.4], [-2.54, 3.69, 26.94], [1.94, 7.85, 26.26], [-4.37, 8.92, 51.0], [-3.46, 6.21, 50.72], [-3.46, 6.22, 48.25], [-4.36, 8.92, 46.95], [-5.26, 7.11, 45.72], [-2.56, 8.01, 45.72], [-3.46, 6.22, 44.49], [-4.36, 8.91, 43.16], [-4.35, 8.91, 40.66], [-3.47, 6.21, 40.34], [-4.36, 8.91, 37.33], [-3.45, 6.21, 37.02], [-3.46, 6.21, 34.52], [-4.36, 8.92, 33.19], [-5.26, 7.11, 31.96], [-2.56, 8.01, 31.96], [-3.46, 6.22, 30.73], [-4.29, 9.01, 29.4], [-4.22, 8.95, 26.89], [-3.48, 6.16, 27.29], [-6.17, 5.32, 51.0], [-1.67, 9.81, 50.72], [-1.66, 9.81, 48.25], [-6.16, 5.32, 46.95], [-3.46, 10.71, 45.72], [-4.36, 4.42, 45.72], [-1.67, 9.82, 44.49], [-6.15, 5.31, 43.16], [-6.15, 5.31, 40.66], [-1.67, 9.81, 40.34], [-6.16, 5.32, 37.33], [-1.66, 9.81, 37.02], [-1.66, 9.81, 34.52], [-6.16, 5.32, 33.19], [-3.46, 10.71, 31.96], [-4.36, 4.42, 31.96], [-1.67, 9.82, 30.73], [-6.21, 5.24, 29.45], [-6.09, 5.38, 26.97], [-5.35, 2.69, 26.3]], "largest_force_eV_per_A": 0.047}, "notes_on_the_results": {"warnings": ["The comparison with measurements had no search of the whole zone, and took every spin–orbit shift from r²SCAN, so it doesn't test how the edges of Bi₂OS₂ are found here."]}, "run_times": ["structure search with the learned potential PET-MAD and D3 (185 atoms): 422 s on 16 vCPUs (AMD EPYC).", "r²SCAN+rVV10 potentials and edges of a bulk crystal in our DFT code, 2 runs (6 to 10 atoms): 4 to 5 s each on 16 vCPUs (AMD EPYC).", "HSE06 band edges of a bulk crystal in our DFT code, 2 runs (6 to 10 atoms): 6 to 9 s each on 16 vCPUs (AMD EPYC).", "r²SCAN+rVV10 relaxation of a slab in our DFT code, 3 runs (80 to 185 atoms): 39 to 600 s each on 16 vCPUs (Intel Xeon).", "r²SCAN+rVV10 single point of a slab in our DFT code (185 atoms): 235 s on 60 vCPUs (Intel Xeon).", "r²SCAN+rVV10 single point of a slab in our DFT code, 2 runs (80 to 105 atoms): 103 to 109 s each on 16 vCPUs (Intel Xeon).", "HSE06 band edges of ZrO₂, at listed points and over the zone, in our DFT code (6 atoms): 6 s on 16 vCPUs (Intel Xeon).", "HSE06 band edges of Bi₂OS₂, at listed points and over the zone, in our DFT code (10 atoms): 23 s on 16 vCPUs (Intel Xeon).", "HSE06 band edges of Bi₂OS₂ over the zone, without and with spin–orbit coupling, each started from r²SCAN, in our DFT code (10 atoms): 63 s on 16 vCPUs (Intel Xeon)."]}